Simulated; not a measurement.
{"material": "Pm-3m TmAu(100) on Pnma AgTe(100)", "family": "metals on semiconductors and insulators", "design": {"substrate": "AgTe", "film": "TmAu", "fit": 1}, "method": "Our DFT code. r²SCAN+rVV10 with PAW at 480 eV and a dipole correction, on two stoichiometric slabs that meet at one interface, in vacuum. A metal's slab is about 12 Å thick, and another's about 18 to 22 Å, or less in the densest crystals. The learned potential PET-MAD, with D3, thins the strained film, relaxes each slab's far face, and searches the placings of a few stored endings. It moves a magnetic metal, and some other magnets, only as a whole, and those thin as a usual metal does. For up to three pairs of endings, DFT then relaxes up to 6 Å on each side of the interface, with the rest of the film rigid, and the same atoms of each slab alone. The values are those of the pair with the highest work of separation less the cost of its two cuts, which is the potential's less what the bare slabs gain in DFT. Band edges are the unstrained bulk crystals' in HSE06, plus spin–orbit shifts from r²SCAN in VASP where an element is as heavy as Cu (in a magnet, only with Se, Br, Te or I). They are lined up by the atoms' potentials in each slab's middle, and followed to the interface along any field there. Where a metal's carriers enter r²SCAN's own bands, they are read just behind the relaxed atoms. The crystals were relaxed once beforehand in VASP's r²SCAN+rVV10, and PET-MAD ranked their faces.", "check_against_measurements": {"summary": "The barriers were compared with published measurements on 249 pairs, whatever face was measured and with a pair's two barriers related by its measured gap, and were 0.45 eV off for electrons and 0.53 for holes (root mean square), with the largest misses on wide gaps. Their differences between two substrates under one metal beat predicting none, though for electrons only narrowly without the gaps of over 5 eV, but those between two metals on one substrate didn't: they were 0.44 eV off against 0.38, though 70% of those measured at 0.2 eV or more had the right sign. The works were compared with those of 62 pairs, mostly from liquid drops on ceramics or glass and then raised by 28% (the median by which the solid metals' calculated surface energies exceed their liquids' measured surface tensions), and were 0.76 J/m² too high on average, most of all on nitrides, SiC and diamond, and their differences were worse than predicting none (1.04 against 0.54 J/m²). The dipole is unchecked. Where two metals' barriers were calculated to differ by 0.65 eV or more, the measured difference was typically a third of that, so a ranking of metals is the calculation's, and may not hold in real contacts. The 25 electron barriers that were calculated at 0.6 eV or less, with 1.5 eV or more for holes, were 0.5 eV too low on average. About a fifth of the library was added after this comparison: most of its magnets, ordered alloys and semimetals, every crystal of over 24 atoms, and those with Pr, Nd or a noble gas. Eleven electron barriers with those metals, seven of them Cr's, were then 0.77 eV off, or 0.43 without Cr on BN, which was 2.2 eV too low. Three more were stopped unfinished.", "properties": {"electron barrier": {"bar": "missed, with an error in a change of substrate of 0.63 eV, against a bar of 0.40 and 1.31 for predicting no change", "least_change_taken_as_resolved": "0.65 eV"}, "hole barrier": {"bar": "missed, with an error in a change of substrate of 0.80 eV, against a bar of 0.40 and 1.71 for predicting no change", "least_change_taken_as_resolved": "0.8 eV"}}, "failed": {"a barrier's change between two metals on one substrate": "an error of 0.44 eV, against a bar of 0.40 and 0.38 for predicting no change", "work of separation": "an error in a change of 1.04 J/m², against a bar of 0.45 and 0.54 for predicting no change"}}, "known_limit": "Against measurements of liquid metals on crystals with a gap, this method's works of separation did worse than predicting no change. They are those of ideal, clean faces, and can be many times the measured ones, above all on diamond, SiC and nitrides. Where our DFT code holds a lanthanide's 4f shell in the core, it uses pslibrary's PAW files with an added f projector. That projector was set by agreement with VASP, so a repeat in VASP isn't wholly independent.", "no_result": "The band edges of bulk AgTe couldn't be calculated, so no DFT was run on the interface. The electrons did not reach self-consistency.", "run_times": ["r²SCAN+rVV10 potentials and edges of a bulk crystal in our DFT code (32 atoms): 20 s on 16 vCPUs (AMD EPYC).", "HSE06 band edges of a bulk crystal in our DFT code (32 atoms): 47 s on 60 vCPUs (Intel Xeon).", "a step, with no result: 2,082 s on 16 vCPUs (Intel Xeon).", "structure search with the learned potential PET-MAD and D3 (224 atoms): 472 s on 16 vCPUs (AMD EPYC)."]}